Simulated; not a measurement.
{"material": "C2/m ZnV₂O₆(10-1) on F-43m BN(110)", "family": "junctions of semiconductors and insulators", "design": {"substrate": "BN F-43m", "film": "ZnV2O6", "fit": 1}, "method": "One abrupt interface between two stoichiometric slabs in vacuum, at 0 K, with the film strained to the substrate. Indices are on the axes of each space group's standard setting. Each crystal was relaxed beforehand in r²SCAN+rVV10 in VASP. The learned potential PET-MAD ranked its faces and endings, and with D3 chose the arrangement, and but for magnetic metals and some other magnets set the film's thinning and inner displacements and each slab's far face, which DFT holds as they are. r²SCAN+rVV10 in our DFT code (PAW, 480 eV, dipole correction) relaxed up to 6 Å on each side of the interface, and the same atoms of each slab alone, for up to three pairs of endings. The values are those of the pair with the highest work of separation less the cost of its two cuts, which is the potential's less what the bare slabs gain in DFT. Band edges are those of the unstrained bulk crystals in HSE06, plus any spin–orbit shift from r²SCAN in VASP, lined up by the atoms' potentials in each slab's middle, and followed to the interface along any field there.", "check_against_measurements": {"summary": "The valence offsets were compared with published measurements on 103 pairs, whatever face was measured, and the conduction offsets on 40, many of them derived from measured gaps. They were 0.91 and 0.93 eV off (root mean square). Half of the valence offsets were within 0.38 eV, but 19 missed by over 1 eV, and the worst by 3.9 eV. Sorted afterwards, those with a face that is said to be made neutral by a partly filled plane, or with a warning of a field, did no better than predicting no change, and those with a gap of over 6 eV were about 1.2 eV off. The work and the dipole are unchecked. About a fifth of the library was added after this comparison: most of its magnets, ordered alloys and semimetals, every crystal of over 24 atoms, and those with Pr, Nd or a noble gas.", "properties": {"valence offset": {"bar": "missed, with a mean error in a change of 0.92 eV, against a bar of 0.35 and 1.76 for predicting no change", "least_change_taken_as_resolved": "0.95 eV"}, "conduction offset": {"bar": "missed, with a mean error in a change of 0.70 eV, against a bar of 0.35 and 1.42 for predicting no change", "least_change_taken_as_resolved": "0.95 eV"}}}, "known_limit": "Our DFT code often warns that a k-mesh, which is shifted off Γ, lacks the crystal's symmetry. For 107 bulk crystals with that warning, the HSE06 gaps were within 0.1 eV of VASP's. Its effect on the slabs is untested.", "warnings": ["Nothing tests how far the two crystals would react in time, or whether this interface could be grown. Other faces, endings or oxygen contents can give very different values."], "caution": "Some of these results are doubtful; see the notes after them.", "substrate": {"formula": "BN", "space_group": "F-43m", "lattice_lengths_A": [3.611, 3.611, 3.611], "face": "(110)", "cells_in_the_ending": 1, "outer_planes_before_relaxing": "BN, BN at 1.3 Å, BN at 2.6 Å", "on_the_relaxed_bare_face": "each element's outermost atom lies at a depth of 0.0 Å for N and 0.2 Å for B", "hse06_gap_eV": 5.79, "r2scan_rvv10_gap_without_spin_orbit_coupling_eV": 4.96, "spin_orbit_coupling_included": false, "bare_ionisation_energy_eV": 7.98, "bare_electron_affinity_eV": 2.18}, "film": {"formula": "ZnV2O6", "space_group": "C2/m", "lattice_lengths_A": [9.21, 3.495, 6.505], "face": "(10-1)", "cells_in_the_ending": 1, "outer_planes_before_relaxing": "O, O at 0.4 Å, VO at 0.9 Å, ZnV at 1.3 Å", "on_the_relaxed_bare_face": "each element's outermost atom lies at a depth of 0.0 Å for O, 0.7 Å for V and 1.1 Å for Zn", "note": "The lattice lengths are the unstrained crystal's, and the bare levels the strained film's.", "hse06_gap_eV": 3.58, "r2scan_rvv10_gap_without_spin_orbit_coupling_eV": 2.41, "spin_orbit_coupling_included": true, "bare_ionisation_energy_eV": 8.48, "bare_electron_affinity_eV": 4.9}, "fit": "2 cells of ZnV₂O₆(10-1) on 7 of BN(110), with [010] along [001], in 64.5 Å² and 262 atoms; the film is strained by +3.3% and −0.4% in the plane and −1.6% along its normal", "values": {"valence_offset_eV": -1.1, "conduction_offset_eV": -3.31, "work_of_separation_J_per_m2": 1.09, "shortest_distance_across_A": 1.47, "interface_dipole_eV": -0.59, "alignment": "staggered (type II), with the lower conduction edge in ZnV₂O₆ and the higher valence edge in BN"}, "standard_errors": {}, "definitions": {"valence_offset_eV": "The film's valence edge less the substrate's.", "conduction_offset_eV": "The film's conduction edge less the substrate's.", "work_of_separation_J_per_m2": "The energy to part the interface into two relaxed slabs, with the film still strained.", "shortest_distance_across_A": "The shortest distance between an atom of the substrate and one of the film.", "interface_dipole_eV": "How far joining raises the film's levels against the substrate's, from where a common vacuum level puts them."}, "search": ["the learned potential PET-MAD, with D3's dispersion, relaxed 32 placings, and has a work of separation of 1.13 J/m² for this one", "BN ends, before relaxing and in one cell of its face, in BN, BN at 1.3 Å, BN at 2.6 Å", "ZnV₂O₆ ends, before relaxing and in one cell of its face, in O, O at 0.4 Å, VO at 0.9 Å, ZnV at 1.3 Å"], "other_endings": [], "bonding": "shortest distance across 1.47 Å (O–B, the film's atom first); contacts within 1.17 times their covalent radii and 0.7 Å of both atoms' shortest: O–B 6.2 per nm² at 1.47–1.52 Å, Zn–N 3.1 per nm² at 2.12–2.13 Å, V–N 4.6 per nm² at 2.13–2.60 Å", "structure": {"cell_A": [[0.0, 3.611, 0.0], [-17.871, 0.0, 0.0], [0.0, 0.0, 44.8]], "symbols": "B N B N B N B N B N B N B N B N B N B N B N B N B N B N B N B N B N B N B N B N B N B N B N B N B N B N B N B N B N B N B N B N B N B N B N B N B N B N B N B N B N B N B N B N B N B N B N B N B N B N B N B N B N B N B N B N B N B N B N B N B N B N B N B N B N B N B N B N B N B N B N B N B N B N B N B N B N O O O V Zn V O O O O O O V Zn V O O O O O O V Zn V O O O O O O V Zn V O O O O O O V Zn V O O O O O O V Zn V O O O O O O V Zn V O O O O O O V Zn V O O O O O O V Zn V O O O O O O V Zn V O O O O O O V Zn V O O O O O O V Zn V O O O", "substrate_atoms": 154, "positions_from_the_learned_potential_A": [[-15.32, 3.42, 7.03], [-14.04, 2.76, 6.81], [-14.04, 1.8, 8.03], [-15.32, 0.92, 8.05], [-15.32, 3.61, 9.37], [-14.04, 2.71, 9.36], [-14.04, 1.81, 10.62], [-15.32, 0.9, 10.62], [-15.32, 3.61, 11.9], [-14.04, 2.71, 11.9], [-14.04, 1.81, 13.18], [-15.32, 0.9, 13.18], [-15.32, 0.0, 14.45], [-14.04, 2.71, 14.45], [-14.04, 1.81, 15.73], [-15.32, 0.9, 15.73], [-15.31, 3.61, 16.99], [-14.04, 2.71, 16.99], [-14.01, 1.8, 18.32], [-15.3, 0.92, 18.29], [-15.27, 3.42, 19.3], [-14.03, 2.75, 19.51], [-12.77, 3.42, 7.03], [-11.49, 2.76, 6.81], [-11.49, 1.8, 8.03], [-12.77, 0.92, 8.05], [-12.76, 3.61, 9.37], [-11.49, 2.71, 9.36], [-11.49, 1.81, 10.62], [-12.77, 0.9, 10.62], [-12.77, 3.61, 11.9], [-11.49, 2.71, 11.9], [-11.49, 1.81, 13.18], [-12.77, 0.9, 13.18], [-12.77, 0.0, 14.45], [-11.49, 2.71, 14.45], [-11.49, 1.81, 15.73], [-12.77, 0.9, 15.73], [-12.76, 0.0, 17.01], [-11.49, 2.71, 16.99], [-11.48, 1.8, 18.32], [-12.75, 0.91, 18.28], [-12.73, 3.51, 19.57], [-11.45, 2.71, 19.51], [-10.21, 3.42, 7.03], [-8.94, 2.76, 6.81], [-8.94, 1.8, 8.03], [-10.21, 0.92, 8.05], [-10.21, 3.61, 9.37], [-8.94, 2.71, 9.36], [-8.94, 1.81, 10.62], [-10.21, 0.9, 10.62], [-10.21, 3.61, 11.9], [-8.94, 2.71, 11.9], [-8.94, 1.81, 13.18], [-10.21, 0.9, 13.18], [-10.21, 0.0, 14.45], [-8.94, 2.71, 14.45], [-8.94, 1.81, 15.73], [-10.21, 0.9, 15.73], [-10.22, 3.61, 17.0], [-8.94, 2.7, 16.98], [-8.96, 1.78, 18.26], [-10.21, 0.91, 18.27], [-10.21, 3.55, 19.5], [-8.93, 2.69, 19.46], [-7.66, 3.42, 7.03], [-6.38, 2.76, 6.81], [-6.38, 1.8, 8.03], [-7.66, 0.92, 8.05], [-7.66, 3.61, 9.37], [-6.38, 2.71, 9.36], [-6.38, 1.81, 10.62], [-7.66, 0.9, 10.62], [-7.66, 3.61, 11.9], [-6.38, 2.71, 11.9], [-6.38, 1.81, 13.18], [-7.66, 0.9, 13.18], [-7.66, 0.0, 14.45], [-6.38, 2.71, 14.45], [-6.38, 1.81, 15.73], [-7.66, 0.9, 15.73], [-7.67, 3.59, 16.97], [-6.39, 2.69, 17.01], [-6.4, 1.77, 18.3], [-7.67, 0.9, 18.28], [-7.7, 3.39, 19.28], [-6.42, 2.76, 19.55], [-5.11, 3.42, 7.03], [-3.83, 2.76, 6.81], [-3.83, 1.8, 8.03], [-5.11, 0.92, 8.05], [-5.11, 3.61, 9.37], [-3.83, 2.71, 9.36], [-3.83, 1.81, 10.62], [-5.11, 0.9, 10.62], [-5.11, 3.61, 11.9], [-3.83, 2.71, 11.9], [-3.83, 1.81, 13.18], [-5.11, 0.9, 13.18], [-5.11, 0.0, 14.45], [-3.83, 2.71, 14.45], [-3.83, 1.81, 15.73], [-5.11, 0.9, 15.73], [-5.11, 3.6, 16.98], [-3.84, 2.71, 16.99], [-3.84, 1.8, 18.31], [-5.14, 0.91, 18.29], [-5.13, 3.44, 19.33], [-3.9, 2.75, 19.48], [-2.55, 3.42, 7.03], [-1.28, 2.76, 6.81], [-1.28, 1.8, 8.03], [-2.55, 0.92, 8.05], [-2.55, 3.61, 9.37], [-1.28, 2.71, 9.36], [-1.28, 1.81, 10.62], [-2.55, 0.9, 10.62], [-2.55, 3.61, 11.9], [-1.28, 2.71, 11.9], [-1.28, 1.81, 13.18], [-2.55, 0.9, 13.18], [-2.55, 0.0, 14.45], [-1.28, 2.71, 14.45], [-1.28, 1.81, 15.73], [-2.55, 0.9, 15.73], [-2.55, 0.0, 17.02], [-1.28, 2.7, 17.02], [-1.3, 1.8, 18.34], [-2.57, 0.91, 18.29], [-2.65, 3.56, 19.58], [-1.3, 2.72, 19.61], [-0.0, 3.42, 7.03], [-16.6, 2.76, 6.81], [-16.6, 1.8, 8.03], [-0.0, 0.92, 8.05], [-17.87, 3.61, 9.37], [-16.6, 2.71, 9.36], [-16.59, 1.81, 10.62], [-17.87, 0.9, 10.62], [0.0, 3.61, 11.9], [-16.59, 2.71, 11.9], [-16.59, 1.81, 13.18], [-17.87, 0.9, 13.18], [0.0, 0.0, 14.45], [-16.59, 2.71, 14.45], [-16.59, 1.81, 15.73], [0.0, 0.9, 15.73], [-0.0, 0.0, 17.01], [-16.59, 2.7, 17.01], [-16.59, 1.79, 18.32], [-0.01, 0.91, 18.29], [-17.84, 3.57, 19.55], [-16.55, 2.76, 19.53], [-10.21, 2.96, 37.99], [-12.14, 1.25, 37.8], [-7.55, 2.63, 37.5], [-12.08, 2.87, 37.31], [-14.8, 1.41, 36.93], [-9.03, 2.78, 36.79], [-13.87, 3.17, 37.2], [-9.19, 1.0, 36.24], [-11.53, 2.86, 35.76], [-15.56, 1.05, 35.15], [-8.75, 2.82, 34.77], [-13.1, 1.03, 34.26], [-8.9, 1.02, 34.25], [-11.78, 2.61, 33.91], [-14.65, 1.0, 33.72], [-10.44, 1.03, 33.67], [-14.78, 2.84, 33.23], [-7.94, 1.0, 32.83], [-12.21, 2.89, 32.1], [-14.31, 1.04, 31.71], [-9.69, 2.77, 31.27], [-14.44, 2.81, 31.21], [-8.38, 1.04, 30.95], [-11.24, 2.89, 30.7], [-15.98, 2.93, 30.64], [-11.36, 1.04, 30.2], [-13.47, 2.8, 29.81], [-8.8, 1.08, 29.07], [-10.9, 2.85, 28.68], [-15.21, 0.97, 28.24], [-11.03, 1.0, 28.18], [-13.9, 2.84, 27.93], [-7.83, 1.08, 27.67], [-12.57, 1.13, 27.61], [-7.95, 2.85, 27.17], [-10.05, 1.0, 26.78], [-14.32, 2.89, 26.05], [-7.4, 1.1, 25.63], [-11.81, 2.8, 25.21], [-7.5, 2.95, 25.14], [-10.28, 1.41, 24.86], [-13.35, 2.8, 24.67], [-9.09, 3.05, 24.62], [-13.52, 0.99, 24.14], [-15.79, 2.79, 23.72], [-10.73, 1.84, 22.93], [-13.36, 2.78, 22.62], [-8.31, 2.13, 22.02], [-13.62, 1.04, 22.18], [-16.23, 2.67, 21.74], [-9.88, 2.15, 21.53], [-15.22, 0.9, 21.68], [-10.09, 0.44, 20.89], [-12.72, 0.75, 20.8], [-1.28, 2.96, 37.99], [-3.2, 1.25, 37.8], [-16.49, 2.63, 37.5], [-3.14, 2.87, 37.31], [-5.86, 1.41, 36.93], [-0.09, 2.78, 36.79], [-4.94, 3.17, 37.2], [-0.26, 1.0, 36.24], [-2.59, 2.86, 35.76], [-6.63, 1.05, 35.15], [-17.69, 2.82, 34.77], [-4.16, 1.03, 34.26], [-17.84, 1.02, 34.25], [-2.85, 2.61, 33.91], [-5.72, 1.0, 33.72], [-1.51, 1.03, 33.67], [-5.85, 2.84, 33.23], [-16.88, 1.0, 32.83], [-3.27, 2.89, 32.1], [-5.38, 1.04, 31.71], [-0.75, 2.77, 31.27], [-5.5, 2.81, 31.21], [-17.31, 1.04, 30.95], [-2.3, 2.89, 30.7], [-7.05, 2.93, 30.64], [-2.42, 1.04, 30.2], [-4.53, 2.8, 29.81], [-17.73, 1.08, 29.07], [-1.96, 2.85, 28.68], [-6.28, 0.97, 28.24], [-2.09, 1.0, 28.18], [-4.96, 2.84, 27.93], [-16.76, 1.08, 27.67], [-3.64, 1.13, 27.61], [-16.88, 2.85, 27.17], [-1.12, 1.0, 26.78], [-5.38, 2.89, 26.05], [-16.43, 1.04, 25.64], [-2.9, 2.76, 25.25], [-16.62, 2.86, 25.17], [-1.5, 1.07, 24.9], [-4.43, 2.76, 24.67], [-0.35, 2.87, 24.74], [-4.5, 0.94, 24.15], [-6.5, 2.85, 23.77], [-2.07, 1.06, 23.05], [-3.96, 2.7, 22.59], [-17.72, 0.81, 20.72], [-3.88, 0.84, 22.32], [-6.43, 2.57, 21.72], [-1.14, 1.58, 21.5], [-5.46, 0.83, 21.5], [-0.33, 2.78, 22.27], [-2.75, 0.76, 20.81]], "relaxed_positions_A": [[-15.32, 3.42, 7.03], [-14.04, 2.76, 6.81], [-14.04, 1.8, 8.03], [-15.32, 0.92, 8.05], [-15.32, 3.61, 9.37], [-14.04, 2.71, 9.36], [-14.04, 1.81, 10.62], [-15.32, 0.9, 10.62], [-15.32, 3.61, 11.9], [-14.04, 2.71, 11.9], [-14.04, 1.81, 13.18], [-15.32, 0.9, 13.18], [-15.32, 0.0, 14.45], [-14.04, 2.71, 14.45], [-14.04, 1.81, 15.73], [-15.32, 0.9, 15.73], [-15.31, 3.6, 16.99], [-14.03, 2.71, 17.0], [-14.0, 1.81, 18.33], [-15.3, 0.93, 18.29], [-15.26, 3.45, 19.3], [-14.03, 2.76, 19.53], [-12.77, 3.42, 7.03], [-11.49, 2.76, 6.81], [-11.49, 1.8, 8.03], [-12.77, 0.92, 8.05], [-12.76, 3.61, 9.37], [-11.49, 2.71, 9.36], [-11.49, 1.81, 10.62], [-12.77, 0.9, 10.62], [-12.77, 3.61, 11.9], [-11.49, 2.71, 11.9], [-11.49, 1.81, 13.18], [-12.77, 0.9, 13.18], [-12.77, 0.0, 14.45], [-11.49, 2.71, 14.45], [-11.49, 1.81, 15.73], [-12.77, 0.9, 15.73], [-12.75, 0.0, 17.02], [-11.48, 2.7, 17.0], [-11.48, 1.8, 18.32], [-12.75, 0.9, 18.3], [-12.72, 3.53, 19.56], [-11.44, 2.7, 19.53], [-10.21, 3.42, 7.03], [-8.94, 2.76, 6.81], [-8.94, 1.8, 8.03], [-10.21, 0.92, 8.05], [-10.21, 3.61, 9.37], [-8.94, 2.71, 9.36], [-8.94, 1.81, 10.62], [-10.21, 0.9, 10.62], [-10.21, 3.61, 11.9], [-8.94, 2.71, 11.9], [-8.94, 1.81, 13.18], [-10.21, 0.9, 13.18], [-10.21, 0.0, 14.45], [-8.94, 2.71, 14.45], [-8.94, 1.81, 15.73], [-10.21, 0.9, 15.73], [-10.22, 3.61, 17.0], [-8.93, 2.7, 16.98], [-8.96, 1.78, 18.27], [-10.2, 0.9, 18.28], [-10.2, 3.55, 19.5], [-8.93, 2.7, 19.48], [-7.66, 3.42, 7.03], [-6.38, 2.76, 6.81], [-6.38, 1.8, 8.03], [-7.66, 0.92, 8.05], [-7.66, 3.61, 9.37], [-6.38, 2.71, 9.36], [-6.38, 1.81, 10.62], [-7.66, 0.9, 10.62], [-7.66, 3.61, 11.9], [-6.38, 2.71, 11.9], [-6.38, 1.81, 13.18], [-7.66, 0.9, 13.18], [-7.66, 0.0, 14.45], [-6.38, 2.71, 14.45], [-6.38, 1.81, 15.73], [-7.66, 0.9, 15.73], [-7.66, 3.59, 16.96], [-6.38, 2.7, 17.01], [-6.39, 1.77, 18.3], [-7.66, 0.89, 18.28], [-7.69, 3.41, 19.29], [-6.41, 2.77, 19.58], [-5.11, 3.42, 7.03], [-3.83, 2.76, 6.81], [-3.83, 1.8, 8.03], [-5.11, 0.92, 8.05], [-5.11, 3.61, 9.37], [-3.83, 2.71, 9.36], [-3.83, 1.81, 10.62], [-5.11, 0.9, 10.62], [-5.11, 3.61, 11.9], [-3.83, 2.71, 11.9], [-3.83, 1.81, 13.18], [-5.11, 0.9, 13.18], [-5.11, 0.0, 14.45], [-3.83, 2.71, 14.45], [-3.83, 1.81, 15.73], [-5.11, 0.9, 15.73], [-5.1, 3.6, 16.98], [-3.84, 2.7, 17.0], [-3.83, 1.8, 18.31], [-5.13, 0.92, 18.3], [-5.11, 3.44, 19.33], [-3.89, 2.73, 19.5], [-2.55, 3.42, 7.03], [-1.28, 2.76, 6.81], [-1.28, 1.8, 8.03], [-2.55, 0.92, 8.05], [-2.55, 3.61, 9.37], [-1.28, 2.71, 9.36], [-1.28, 1.81, 10.62], [-2.55, 0.9, 10.62], [-2.55, 3.61, 11.9], [-1.28, 2.71, 11.9], [-1.28, 1.81, 13.18], [-2.55, 0.9, 13.18], [-2.55, 0.0, 14.45], [-1.28, 2.71, 14.45], [-1.28, 1.81, 15.73], [-2.55, 0.9, 15.73], [-2.55, -0.0, 17.01], [-1.28, 2.71, 17.03], [-1.29, 1.8, 18.33], [-2.56, 0.91, 18.3], [-2.64, 3.56, 19.55], [-1.3, 2.72, 19.61], [-0.0, 3.42, 7.03], [-16.6, 2.76, 6.81], [-16.6, 1.8, 8.03], [-0.0, 0.92, 8.05], [-17.87, 3.61, 9.37], [-16.6, 2.71, 9.36], [-16.59, 1.81, 10.62], [-17.87, 0.9, 10.62], [0.0, 3.61, 11.9], [-16.59, 2.71, 11.9], [-16.59, 1.81, 13.18], [-17.87, 0.9, 13.18], [0.0, 0.0, 14.45], [-16.59, 2.71, 14.45], [-16.59, 1.81, 15.73], [0.0, 0.9, 15.73], [0.0, 0.0, 17.01], [-16.6, 2.71, 17.02], [-16.58, 1.8, 18.33], [-0.01, 0.92, 18.3], [-17.85, 3.58, 19.54], [-16.54, 2.77, 19.57], [-10.17, 2.96, 38.01], [-12.1, 1.25, 37.81], [-7.52, 2.63, 37.52], [-12.04, 2.87, 37.33], [-14.76, 1.41, 36.95], [-8.99, 2.78, 36.81], [-13.83, 3.17, 37.22], [-9.15, 1.0, 36.26], [-11.49, 2.86, 35.78], [-15.52, 1.05, 35.17], [-8.71, 2.82, 34.78], [-13.06, 1.03, 34.28], [-8.86, 1.01, 34.27], [-11.74, 2.61, 33.93], [-14.62, 1.0, 33.74], [-10.41, 1.03, 33.68], [-14.74, 2.83, 33.24], [-7.9, 1.0, 32.85], [-12.17, 2.89, 32.11], [-14.27, 1.04, 31.72], [-9.65, 2.77, 31.28], [-14.4, 2.81, 31.22], [-8.34, 1.04, 30.97], [-11.2, 2.89, 30.71], [-15.95, 2.93, 30.65], [-11.32, 1.04, 30.21], [-13.43, 2.8, 29.82], [-8.76, 1.08, 29.09], [-10.86, 2.85, 28.7], [-15.17, 0.97, 28.26], [-10.99, 1.0, 28.2], [-13.86, 2.84, 27.94], [-7.79, 1.08, 27.69], [-12.53, 1.13, 27.63], [-7.91, 2.85, 27.19], [-10.01, 1.0, 26.8], [-14.28, 2.89, 26.06], [-7.36, 1.09, 25.65], [-11.75, 2.84, 25.22], [-7.45, 2.91, 25.14], [-10.28, 1.38, 24.86], [-13.3, 2.81, 24.69], [-9.03, 3.03, 24.62], [-13.44, 1.0, 24.17], [-15.71, 2.79, 23.73], [-10.72, 1.81, 22.94], [-13.31, 2.79, 22.67], [-8.31, 2.14, 22.04], [-13.56, 1.04, 22.19], [-16.13, 2.65, 21.66], [-9.87, 2.14, 21.53], [-15.17, 0.88, 21.69], [-10.08, 0.45, 20.91], [-12.67, 0.77, 20.82], [-1.24, 2.96, 38.01], [-3.16, 1.25, 37.81], [-16.45, 2.63, 37.52], [-3.1, 2.87, 37.33], [-5.83, 1.41, 36.95], [-0.05, 2.78, 36.81], [-4.9, 3.17, 37.22], [-0.22, 1.0, 36.26], [-2.56, 2.86, 35.78], [-6.59, 1.05, 35.17], [-17.65, 2.82, 34.78], [-4.12, 1.03, 34.28], [-17.8, 1.01, 34.27], [-2.81, 2.61, 33.93], [-5.68, 1.0, 33.74], [-1.47, 1.03, 33.68], [-5.81, 2.83, 33.24], [-16.84, 1.0, 32.85], [-3.23, 2.89, 32.11], [-5.34, 1.04, 31.72], [-0.71, 2.77, 31.28], [-5.46, 2.81, 31.22], [-17.27, 1.04, 30.97], [-2.26, 2.89, 30.71], [-7.01, 2.93, 30.65], [-2.39, 1.04, 30.21], [-4.49, 2.8, 29.82], [-17.69, 1.08, 29.09], [-1.93, 2.85, 28.7], [-6.24, 0.97, 28.26], [-2.05, 1.0, 28.2], [-4.93, 2.84, 27.94], [-16.72, 1.08, 27.69], [-3.6, 1.13, 27.63], [-16.84, 2.85, 27.19], [-1.08, 1.0, 26.8], [-5.35, 2.89, 26.06], [-16.38, 1.05, 25.67], [-2.84, 2.75, 25.27], [-16.54, 2.87, 25.17], [-1.42, 1.1, 24.88], [-4.37, 2.76, 24.71], [-0.29, 2.88, 24.78], [-4.42, 0.93, 24.15], [-6.45, 2.83, 23.77], [-1.99, 1.08, 23.02], [-3.87, 2.69, 22.63], [-17.8, 0.83, 20.72], [-3.79, 0.73, 22.28], [-6.44, 2.52, 21.69], [-1.12, 1.72, 21.48], [-5.38, 0.83, 21.57], [-0.16, 2.75, 22.3], [-2.73, 0.75, 20.81]], "largest_force_eV_per_A": 0.227}, "notes_on_the_results": {"warnings": ["The joined cell has rearranged, moving an atom of O in ZnV₂O₆ by 1.6 Å, and another search could end elsewhere."]}, "run_times": ["structure search with the learned potential PET-MAD and D3 (262 atoms): 1,002 s on 16 vCPUs (Intel Xeon).", "r²SCAN+rVV10 potentials and edges of a bulk crystal in our DFT code, 2 runs (2 to 9 atoms): 5 to 8 s each on 16 vCPUs (AMD EPYC).", "HSE06 band edges of a bulk crystal in our DFT code, 2 runs (2 to 9 atoms): 6 to 9 s each on 16 vCPUs (AMD EPYC).", "r²SCAN+rVV10 relaxation of a slab in our DFT code, 4 runs (108 to 262 atoms): 165 to 3,745 s each on 16 vCPUs (Intel Xeon).", "r²SCAN+rVV10 single point of a slab in our DFT code, 3 runs (108 to 262 atoms): 107 to 289 s each on 16 vCPUs (Intel Xeon)."]}